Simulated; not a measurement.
{"interface": "coincidence interface of RuAl(110) with N-terminated TiN(111)", "series": ["Clean interfaces of RuAl(110) with liners and caps", "Clean interfaces of conductors with N-terminated TiN(111)"], "method": "Plane-wave PAW r²SCAN in our DFT code, at 0 K, with a smooth cutoff centred on 510 eV. The cell is a superlattice of 303 atoms and 164 Å², with no vacuum. The wire, RuAl, has its own lattice, and its partner is strained to fit. The atoms and the period were relaxed with 3×2 k-points in the plane and 0.25 eV of Gaussian smearing. The works are from single points with 5×3 k-points and 0.2 eV, extrapolated to no smearing, each with a search for lower electronic states, magnetic ones included. The superlattice's k-points are staggered along z on purpose, for which our DFT code can warn of an asymmetric mesh. A parted cell has 13 Å of vacuum and a dipole correction, and was shaken and relaxed, with the atoms at the superlattice's second interface held. No reconstruction of a bare face was searched for. r²SCAN+rVV10, PBEsol and RPBE are single points on those structures, scaled to their own volumes of RuAl.", "search": "The learned potentials PET-MAD-XS and PET-MAD proposed forms of a slab, in three independent searches. They made 144 relaxations and 208 short anneals, over translations of one crystal and over the number of RuAl formula units at the interface. DFT's low forms then had 8 anneals of 20 ps on another learned potential. The orientation and the partner's termination were chosen, and not searched. The interface was kept sharp, so mixing and reaction weren't tried. The wire's termination was chosen too, and it kept its formula, though a real interface may be richer in one of its elements. r²SCAN relaxed 6 of the forms. The lowest (on the finer mesh, where several were close), or a more symmetric one within 0.03 eV of it, was closed into the superlattice, whose second interface is as cut. That was relaxed again when shaken. Nothing there was over 0.05 eV lower.", "known_errors": "On the same structures of nine interfaces with small repeats and no magnetic metal, two of them with compound wires, VASP's r²SCAN (with rVV10 for one), on other k-points, gave works of separation within 0.05 J/m², and within 1.4%, of our DFT code's. In 12 interfaces with elemental wires that were drawn at random, and in five on SiO2, further anneals of twice the length, from another seed, found no form over 0.05 eV lower. No conductor's thickness was tested. A real liner is often amorphous, off its formula, oxidised or mixed with the wire, and a small cell has no widely spaced misfit dislocations.", "lab_check": "This sort missed its lab check, of works of adhesion. Differences between pairs were off by 1.35 J/m², or 143% of their measured size. Ours was the weakest of the one to three interfaces that we calculated for a pair. Those are at 0 K, and their bare faces can be far more reactive than real ones, while most measurements were made hot.", "doubts": ["Some of these results are doubtful; see the notes after them."], "works": {"about": "The work of adhesion parts the two materials, and leaves a perfect face of RuAl. It's also the work of separation. The last work parts the wire itself, and leaves its 26 nearest atoms in the cell on the partner, in the nearest minimum.", "work_of_adhesion_J_m2": {"r²SCAN": 2.64, "r²SCAN+rVV10": 3.27, "PBEsol": 3.21, "RPBE": 1.91}, "work_of_parting_within_the_wire_J_m2": {"r²SCAN": 4.56, "r²SCAN+rVV10": 5.13, "PBEsol": 4.76, "RPBE": 3.84}, "weaker_cut_by_the_works_of_separation_and_of_parting": {"between the materials": ["r²SCAN", "r²SCAN+rVV10", "PBEsol", "RPBE"]}}, "r²SCAN": {"surface_cells_of_wire_and_partner": [13, 21], "angle_between_their_shortest_lattice_vectors_deg": 11.3, "wire_strain_percent": 0, "partner_principal_strains_percent": [1.7, -1.2], "wire_thickness_A": 12.1, "partner_thickness_A": 8.9, "wire_atoms_in_a_full_layer": 26, "wire_atoms_added_at_the_interface": 0, "wires_outer_layers": [{"atoms": 26, "spacing_from_the_partners_first_layer_A": 1.68}], "pairs_across_the_interface": {"Al-N": {"shortest_A": 1.88, "within_2.3_A": {"pairs_per_nm2": 9.2, "mean_A": 2.01}}, "Al-Ti": {"shortest_A": 2.77, "within_3.37_A": {"pairs_per_nm2": 12.8, "mean_A": 3.13}}, "Ru-N": {"shortest_A": 1.94, "within_2.6_A": {"pairs_per_nm2": 14.1, "mean_A": 2.15}}, "Ru-Ti": {"shortest_A": 2.65, "within_3.67_A": {"pairs_per_nm2": 20.2, "mean_A": 3.22}}}, "layers": {"the wire's first layer": {"Al": {"atoms": 13, "bader_charge_e": 2.22, "range_of_heights_A": 0.26}, "Ru": {"atoms": 13, "bader_charge_e": -1.08, "range_of_heights_A": 0.3}}, "the partner's first layer": {"N": {"atoms": 21, "bader_charge_e": -1.66, "range_of_heights_A": 0.3}}, "the wire's middle": {"Al": {"atoms": 26, "bader_charge_e": 2.11}, "Ru": {"atoms": 26, "bader_charge_e": -2.19}}, "the partner's middle": {"N": {"atoms": 42, "bader_charge_e": -1.8}, "Ti": {"atoms": 21, "bader_charge_e": 1.86}}}, "work_functions_of_the_bare_faces_eV": {"wire": 4.77, "partner, as strained": 6.79}, "sum_of_the_sizes_of_the_atoms_moments_muB": {"joined": 0.0, "parted between the materials": 4.5, "parted within the wire": 9.0}, "with_more_or_fewer_of_the_wires_atoms": {"about": "These are on the relaxations' mesh, with atoms taken from or given to bulk RuAl. The search's slabs have only about 8 Å of the wire, with a free face, and could slide and rebuild.", "lowest_slab_found_by_atoms_added_eV": {"-2": 0.61, "0": 0.0, "+2": 5.96}}}, "structure": {"about": "The superlattice's repeat, relaxed in r²SCAN, in Å. The interface is at z = 10.50, with the wire below it, and x is the wire's [001].", "cell": [[2.983, -8.436, 0.0], [17.896, 4.218, 0.0], [0.043, -0.632, 20.997]], "atoms": ["Ru 11.417 1.877 1.153", "Ru 8.466 -2.386 1.157", "Ru 2.466 -6.577 1.165", "Ru 5.514 -2.385 1.180", "Ru 17.421 -2.326 1.180", "Ru 8.493 1.893 1.184", "Ru 2.507 -2.354 1.205", "Ru 11.431 -2.385 1.207", "Al 9.959 -0.253 1.208", "Ru 17.401 1.864 1.210", "Ru 5.467 -6.578 1.217", "Ru 14.419 -2.354 1.218", "Ru 8.496 -6.554 1.227", "Ru 14.400 1.875 1.245", "Al 6.969 -4.479 1.246", "Al 7.013 -0.247 1.247", "Al 4.003 -4.474 1.247", "Al 18.850 -4.459 1.260", "Al 9.948 -4.463 1.265", "Al 18.944 -0.235 1.267", "Al 15.911 -4.449 1.272", "Al 12.901 -0.246 1.277", "Al 12.965 -4.458 1.279", "Al 0.978 -0.249 1.308", "Al 4.015 -0.247 1.319", "Al 15.891 -0.232 1.348", "Al 6.977 -2.359 3.318", "Ru 8.473 -0.252 3.320", "Al 9.962 1.863 3.324", "Al 3.963 -6.574 3.324", "Al 9.944 -2.359 3.325", "Al 3.995 -2.351 3.325", "Al 18.888 -2.349 3.327", "Al 12.909 1.863 3.329", "Ru 11.430 -0.249 3.332", "Al 9.979 -6.576 3.334", "Al 15.932 -2.345 3.338", "Al 6.979 -6.576 3.339", "Al 12.943 -2.355 3.339", "Al 1.007 -2.346 3.339", "Ru 5.476 -4.466 3.340", "Al 15.916 1.864 3.342", "Ru 8.464 -4.466 3.345", "Ru 5.501 -0.248 3.353", "Ru 2.499 -4.463 3.353", "Ru 14.432 -4.460 3.354", "Ru 17.400 -4.456 3.358", "Ru 17.388 3.980 3.358", "Ru 11.452 -4.466 3.361", "Ru 2.497 -0.240 3.371", "Ru 17.422 -0.243 3.372", "Ru 14.412 -0.247 3.377", "Ru 11.459 -2.353 5.422", "Ru 8.450 -2.356 5.428", "Ru 5.478 -6.577 5.429", "Ru 14.420 1.867 5.439", "Ru 8.483 -6.579 5.442", "Ru 11.454 -6.579 5.442", "Ru 5.476 -2.355 5.446", "Ru 11.440 1.861 5.446", "Ru 2.474 -6.569 5.446", "Ru 17.408 1.867 5.454", "Al 9.955 -4.464 5.458", "Ru 2.499 -2.351 5.459", "Al 0.997 -0.241 5.460", "Al 6.968 -4.471 5.461", "Al 9.939 -0.254 5.461", "Al 12.929 -0.244 5.461", "Al 18.875 -4.459 5.466", "Ru 14.442 -2.350 5.467", "Al 12.963 -4.462 5.471", "Al 6.983 -0.250 5.472", "Al 15.928 -0.240 5.475", "Al 3.980 -4.466 5.475", "Al 4.013 -0.243 5.475", "Al 15.910 -4.462 5.476", "Ru 17.398 -2.347 5.479", "Al 18.894 -0.240 5.482", "Al 9.981 -2.367 7.452", "Al 3.959 -6.571 7.480", "Al 6.997 -6.568 7.491", "Al 12.906 1.859 7.521", "Al 12.971 -2.353 7.523", "Al 9.960 1.850 7.527", "Al 6.928 -2.365 7.532", "Al 15.924 1.864 7.535", "Al 10.005 -6.576 7.539", "Al 18.858 -2.352 7.553", "Al 3.972 -2.344 7.553", "Al 1.006 -2.339 7.554", "Ru 11.472 -4.474 7.555", "Ru 20.359 -4.482 7.572", "Ru 11.452 -0.246 7.581", "Ru 2.508 -0.239 7.582", "Ru 8.471 -4.463 7.589", "Al 15.912 -2.346 7.591", "Ru 14.441 -0.215 7.592", "Ru 5.468 -4.464 7.594", "Ru 17.379 -4.493 7.616", "Ru 8.450 -0.274 7.620", "Ru 2.461 -4.432 7.620", "Ru 5.510 -0.241 7.635", "Ru 17.406 -0.214 7.643", "Ru 14.455 -4.476 7.646", "Al 0.965 -0.197 9.529", "Al 10.001 -4.524 9.562", "Al 12.937 -4.476 9.562", "Ru 8.563 -2.361 9.569", "Al 12.963 -0.279 9.570", "Al 3.952 -4.484 9.570", "Ru 5.417 -6.563 9.577", "Al 18.829 -4.429 9.581", "Al 6.977 -4.452 9.598", "Al 10.010 -0.290 9.610", "Ru 2.489 -6.583 9.610", "Ru 8.418 -6.611 9.616", "Ru 11.496 -2.405 9.626", "Al 3.952 -0.224 9.635", "Al 15.969 -0.290 9.644", "Al 18.897 -0.280 9.671", "Ru 11.507 -6.617 9.697", "Ru 5.418 -2.345 9.713", "Ru 17.434 -2.377 9.720", "Al 15.868 -4.472 9.728", "Ru 14.436 -2.323 9.728", "Ru 14.437 1.787 9.766", "Al 7.010 -0.289 9.791", "Ru 2.406 -2.267 9.806", "Ru 11.450 1.791 9.810", "Ru 17.336 1.948 9.866", "N 12.940 -5.557 11.179", "N 12.968 2.394 11.181", "N 18.916 1.018 11.184", "N 20.871 -4.540 11.232", "N 13.899 -0.615 11.267", "N 15.864 1.685 11.270", "N 17.928 -3.917 11.275", "N 16.881 -1.073 11.291", "N 10.935 0.111 11.292", "N 4.126 -3.726 11.304", "N 3.037 -0.870 11.305", "N 14.969 -3.443 11.364", "N 7.977 0.646 11.369", "N 2.026 -5.847 11.392", "N 6.017 -1.378 11.395", "N 9.951 -4.985 11.414", "N 8.005 -7.181 11.468", "N 8.956 -2.061 11.472", "N 11.944 -2.794 11.474", "N 5.005 -6.531 11.476", "N 7.034 -4.402 11.481", "Ti 1.386 -1.440 12.287", "Ti 7.309 -2.645 12.312", "Ti 18.244 -2.217 12.339", "Ti 15.221 -1.670 12.345", "Ti 4.372 -2.045 12.349", "Ti 10.258 -3.254 12.352", "Ti 3.339 -7.019 12.380", "Ti 12.245 -1.067 12.386", "Ti 17.224 0.556 12.395", "Ti 16.276 3.404 12.398", "Ti 6.351 -7.631 12.404", "Ti 11.307 -6.072 12.412", "Ti 14.274 1.156 12.426", "Ti 13.271 -3.867 12.443", "Ti 5.352 -4.866 12.454", "Ti 11.312 1.757 12.456", "Ti 2.344 -4.249 12.457", "Ti 8.337 -5.470 12.467", "Ti 16.261 -4.457 12.470", "Ti 9.292 -0.433 12.514", "Ti 6.357 0.186 12.532", "N 17.591 2.237 13.607", "N 2.685 -2.555 13.630", "N 15.600 0.011 13.637", "N 19.564 -3.374 13.640", "N 14.602 2.818 13.641", "N 18.583 -0.558 13.648", "N 12.627 0.617 13.651", "N 16.593 -2.776 13.656", "N 4.656 -8.233 13.670", "N 13.618 -2.197 13.680", "N 14.601 -5.013 13.685", "N 3.682 -5.395 13.691", "N 9.652 1.246 13.693", "N 5.676 -3.172 13.698", "N 11.629 -4.407 13.716", "N 10.642 -1.592 13.716", "N 4.676 -0.381 13.735", "N 8.656 -3.790 13.739", "N 7.667 -0.991 13.744", "N 6.669 -6.024 13.745", "N 9.661 -6.596 13.750", "Ti 3.014 -8.762 14.817", "Ti 17.910 -3.955 14.842", "Ti 16.937 -1.108 14.858", "Ti 1.011 -3.100 14.860", "Ti 3.022 -0.926 14.864", "Ti 15.896 1.712 14.867", "Ti 2.000 -5.930 14.868", "Ti 13.950 -0.510 14.868", "Ti 12.940 2.313 14.888", "Ti 14.931 -3.340 14.889", "Ti 4.009 -3.724 14.898", "Ti 12.974 -5.543 14.908", "Ti 10.984 0.110 14.908", "Ti 11.965 -2.720 14.928", "Ti 6.018 -1.518 14.929", "Ti 10.019 -4.942 14.930", "Ti 4.996 -6.522 14.932", "Ti 7.007 -4.349 14.937", "Ti 8.978 -2.122 14.939", "Ti 8.004 0.725 14.955", "Ti 7.986 -7.123 14.980", "N 19.236 -5.070 16.047", "N 1.349 -1.425 16.052", "N 18.247 -2.239 16.053", "N 17.259 0.559 16.057", "N 3.343 -7.068 16.061", "N 14.285 1.177 16.080", "N 15.273 -1.638 16.081", "N 2.342 -4.277 16.099", "N 16.263 -4.476 16.104", "N 4.336 -2.054 16.105", "N 11.313 1.783 16.112", "N 12.297 -1.033 16.116", "N 6.345 -7.652 16.127", "N 9.322 -0.454 16.141", "N 13.288 -3.847 16.145", "N 7.331 -2.672 16.149", "N 11.312 -6.048 16.155", "N 6.350 0.143 16.157", "N 10.314 -3.241 16.159", "N 5.333 -4.893 16.167", "N 8.324 -5.467 16.190", "Ti 19.558 -3.416 17.264", "Ti 16.622 -2.797 17.283", "Ti 9.654 1.227 17.327", "Ti 17.578 2.240 17.330", "Ti 5.674 -3.199 17.340", "Ti 14.603 -4.987 17.341", "Ti 2.666 -2.582 17.342", "Ti 12.644 0.637 17.353", "Ti 11.641 -4.386 17.371", "Ti 14.607 2.842 17.384", "Ti 4.650 -8.254 17.393", "Ti 9.639 -6.635 17.398", "Ti 8.691 -3.786 17.402", "Ti 13.669 -2.163 17.411", "Ti 4.679 -0.429 17.416", "Ti 15.656 0.024 17.444", "Ti 3.646 -5.403 17.447", "Ti 10.694 -1.560 17.452", "Ti 7.670 -1.014 17.458", "Ti 18.606 -0.585 17.485", "Ti 6.632 -6.009 17.511", "N 0.985 -3.046 18.316", "N 3.013 -0.918 18.320", "N 13.970 -0.436 18.322", "N 16.958 -1.168 18.325", "N 2.996 -8.703 18.329", "N 15.963 1.755 18.383", "N 2.002 -6.071 18.401", "N 5.992 -1.600 18.404", "N 17.937 -3.876 18.428", "N 10.946 0.213 18.433", "N 4.981 -6.579 18.492", "N 3.893 -3.723 18.493", "N 14.980 -3.341 18.505", "N 9.034 -2.158 18.506", "N 7.987 0.686 18.521", "N 10.051 -4.916 18.526", "N 12.015 -2.616 18.530", "N 8.026 -7.126 18.565", "N 6.999 -4.249 18.613", "N 12.946 -5.624 18.616", "N 12.974 2.327 18.618", "Ru 8.578 -5.178 19.931", "Ru 14.464 -5.022 19.986", "Ru 5.612 -5.182 19.990", "Al 18.905 -2.942 20.005", "Ru 11.477 -5.017 20.030", "Al 10.046 1.241 20.068", "Ru 11.479 -0.908 20.069", "Ru 8.480 -0.854 20.076", "Ru 2.600 -5.104 20.083", "Ru 17.390 -5.051 20.100", "Al 7.018 -2.952 20.127", "Al 9.945 -2.941 20.153", "Al 4.066 -7.225 20.161", "Ru 14.419 -0.826 20.171", "Ru 17.496 3.380 20.181", "Ru 5.530 -0.867 20.187", "Al 15.905 -2.941 20.187", "Al 1.040 -2.997 20.199", "Al 10.068 -7.238 20.215", "Ru 2.601 -0.886 20.220", "Al 4.066 -2.965 20.227", "Al 12.952 -2.952 20.227", "Ru 17.351 -0.870 20.229", "Al 12.978 1.245 20.235", "Al 15.913 1.293 20.235", "Al 7.054 -7.252 20.267"]}, "notes_on_the_results": {"doubts": ["For the cell that is parted in the wire our DFT code warned of lost_moment (in PBEsol)."]}, "run_times": ["search for the interface's forms with the learned potentials PET-MAD-XS and PET-MAD, 3 runs (251 atoms): 1,294 to 3,053 s each on 16 vCPUs (AMD EPYC, Intel Xeon).", "r²SCAN relaxation of a bulk crystal, in our DFT code, 2 runs (2 to 8 atoms): 8 to 11 s each on 8 vCPUs (AMD EPYC).", "r²SCAN relaxation, in our DFT code, 11 runs (249 to 303 atoms): 12 to 71 s each on one H200.", "anneals by molecular dynamics, and relaxations with a learned potential, and not DFT, 2 runs (249 to 251 atoms): 557 to 559 s each on one shared H100.", "r²SCAN relaxation, in our DFT code (251 atoms): 809 s on 16 vCPUs (AMD EPYC).", "search for the second interface's translation with the learned potential PET-MAD (303 atoms): 246 s on 8 vCPUs (Intel Xeon).", "r²SCAN single point, in our DFT code, 4 runs (303 atoms): 86 to 303 s each on one H200.", "r²SCAN+rVV10 relaxation of a bulk crystal, in our DFT code (2 atoms): 8 s on 8 vCPUs (AMD EPYC).", "r²SCAN+rVV10 single point, in our DFT code, 3 runs (303 atoms): 77 to 261 s each on one H200.", "PBEsol relaxation of a bulk crystal, in our DFT code (2 atoms): 9 s on 8 vCPUs (AMD EPYC).", "PBEsol single point, in our DFT code, 3 runs (303 atoms): 44 to 117 s each on one H200.", "RPBE relaxation of a bulk crystal, in our DFT code (2 atoms): 8 s on 8 vCPUs (AMD EPYC).", "RPBE single point, in our DFT code, 3 runs (303 atoms): 49 to 103 s each on one H200."]}